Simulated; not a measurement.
{"formula": "Ce4CuOS6", "space_group": "P6_3mc", "property": "a calculation that gave no result", "of": {"calculation": "relaxation and ground state"}, "method": {"name": "r²SCAN", "program": "dft"}, "structure": {"cell": {"a": 9.239, "c": 6.907}, "sites": [["Ce", "2b", "1/3", "2/3", 0], ["Ce", "6c", 0.1944, 0.8056, 0.463], ["Cu", "2a", 0, 0, 0.12], ["O", "2b", "1/3", "2/3", 0.3464], ["S", "6c", 0.1358, 0.8642, 0.0695], ["S", "6c", 0.468, 0.532, 0.7412]], "relaxed_in": null, "starting_structure": "a guess, made by putting other elements into another crystal's structure, and relaxing or resizing it with learned potentials"}, "notes_on_the_results": {"notes": ["It was stopped before it finished."]}, "run_times": {"relaxation_and_ground_state": ["The learned potential PET-MAD, first guess at the structure, which DFT may not use (24 atoms): 13 s on 4 vCPUs (Intel Xeon).", "r²SCAN single point (24 atoms, 36 k-points, spin-polarised): 7.1 min on 4 vCPUs (Intel Xeon).", "r²SCAN single point, 25 runs (24 atoms, spin-polarised): from 97 s to 74 min (both of those: 150 k-points, light settings) on 16 vCPUs, summing to 9.8 h.", "r²SCAN single point, 6 runs (spin-polarised): from 16 min (24 atoms, 150 k-points, light settings) to 3.4 h (48 atoms, 126 k-points) on 32 vCPUs (Intel Xeon), summing to 10 h.", "r²SCAN relaxation, 2 runs (24 atoms, 96 k-points, spin-polarised): 2.1 min (2 steps) and 7.3 min (8 steps) on 16 vCPUs (AMD EPYC).", "r²SCAN relaxation, 3 runs (spin-polarised): from 35 min (24 atoms, 96 k-points, 7 steps) to 2.6 h (24 atoms, 252 k-points, 9 steps) on 32 vCPUs (Intel Xeon), summing to 4.9 h.", "r²SCAN single point, with its SCF unconverged, 5 runs (spin-polarised): from 19 min (48 atoms, 108 k-points, light settings) to 51 min (24 atoms, 150 k-points, light settings) on 16 vCPUs, summing to 2.7 h.", "r²SCAN single point, with its SCF unconverged (48 atoms, 108 k-points, spin-polarised, light settings): 4.0 h on 32 vCPUs (Intel Xeon).", "r²SCAN single point, 9 runs (24 atoms): from 16 s (150 k-points, light settings) to 9.0 min (252 k-points, spin-polarised) on 16 vCPUs, summing to 36 min.", "r²SCAN relaxation, with its SCF unconverged, 4 runs (spin-polarised): from 7.1 min (24 atoms, 252 k-points) to 39 min (48 atoms, 126 k-points) on 16 vCPUs, summing to 70 min.", "r²SCAN relaxation (24 atoms, 96 k-points, spin-polarised, 8 steps): 11 min on 16 vCPUs (Intel Xeon).", "r²SCAN relaxation, out of memory (48 atoms, 126 k-points, spin-polarised): 3 s on 32 vCPUs (AMD EPYC).", "Together these used 846 vCPU-hours."]}}